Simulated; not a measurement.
{"material": "amorphous Si₈₂Y₁₃Sc₅ oxynitride with 38% N", "family": "silicate, aluminate and oxynitride glasses", "design": {"Al": 0, "Mg": 0, "Sr": 0, "La": 0, "Y": 13, "Sc": 5, "Ta": 0, "Ti": 0, "nitrogen": 38}, "nominal_atomic_percent": {"Si": 31.48, "Y": 4.99, "Sc": 1.92, "O": 38.2, "N": 23.41}, "method": "One small cell of this glass, which a learned potential quenched from the melt. r²SCAN in the DFT code relaxed the atoms without spin, in a cell whose volume the potential had set, and HSE06 was run on the result. A gap lies between a cell's highest filled and lowest empty levels at Γ, so tail and defect states count. The formation energy is from the elements' crystals and O₂ and N₂ molecules, with no correction. The quench is many orders of magnitude faster than any real melt's, and the glass has no hydrogen or pores, so a deposited film may be denser or lighter. This composition may crystallise, unmix or lose nitrogen when it is really melted.", "check_against_measurements": "None of these values has been checked against measurements.", "atoms_in_the_cell": {"N": 18, "O": 30, "Sc": 2, "Si": 24, "Y": 4}, "shows_crystalline_order": false, "formation_energy_ev_per_atom": -2.292, "r2scan_gap_ev": 3.243, "hse06_gap_ev": 4.355, "relaxation": {"converged": true, "steps": 8, "energy_change_ev": -0.155, "largest_force_left_ev_per_angstrom": 0.038}, "structure_from_the_learned_potential": {"cubic_cell_side_angstrom": 9.989, "positions_angstrom": {"N": [[0.967, 0.407, 4.513], [4.118, 3.72, 5.075], [7.128, 8.964, 9.128], [5.107, 0.595, 8.356], [3.744, 5.004, 0.485], [8.057, 6.819, 5.149], [0.629, 7.515, 5.472], [8.079, 0.466, 4.341], [9.077, 3.923, 8.364], [5.884, 8.426, 4.135], [6.241, 8.183, 6.921], [5.834, 1.43, 4.651], [9.834, 6.207, 2.894], [2.819, 9.375, 9.445], [4.839, 3.137, 2.507], [6.173, 6.471, 0.285], [3.069, 8.436, 4.133], [4.879, 6.177, 2.869]], "O": [[9.605, 0.09, 9.532], [1.465, 7.862, 1.346], [1.755, 4.247, 8.837], [2.677, 8.451, 6.863], [7.79, 4.47, 2.48], [9.465, 8.522, 3.141], [2.536, 0.104, 2.111], [9.771, 4.625, 0.805], [6.15, 0.154, 2.172], [0.113, 2.078, 6.489], [0.708, 2.302, 0.11], [5.609, 5.914, 5.534], [3.705, 2.013, 0.132], [5.81, 3.336, 0.017], [4.655, 7.556, 8.659], [7.411, 0.725, 6.944], [3.226, 1.442, 4.14], [8.103, 2.088, 0.49], [4.043, 8.009, 1.565], [9.0, 7.665, 0.585], [0.318, 3.508, 3.278], [2.462, 1.274, 7.641], [2.986, 6.117, 5.554], [4.015, 4.94, 7.621], [9.725, 0.763, 2.084], [9.605, 8.158, 7.967], [7.535, 6.263, 8.212], [2.328, 6.711, 8.795], [7.796, 3.053, 5.886], [0.031, 4.595, 5.993]], "Sc": [[6.028, 4.69, 3.582], [9.203, 6.368, 6.946]], "Si": [[0.367, 3.76, 9.466], [8.796, 8.67, 9.279], [2.684, 8.89, 1.069], [4.406, 3.388, 0.862], [9.568, 0.198, 3.583], [4.2, 5.11, 5.993], [4.547, 2.433, 4.053], [9.98, 7.513, 1.837], [6.348, 9.679, 7.683], [9.505, 1.342, 0.611], [4.785, 6.297, 1.162], [6.497, 7.408, 5.467], [9.195, 3.404, 6.768], [3.519, 0.942, 8.798], [2.44, 0.043, 3.745], [7.319, 1.527, 5.52], [3.168, 8.049, 8.393], [6.334, 7.329, 8.731], [4.496, 7.781, 3.31], [9.442, 4.587, 2.478], [2.299, 7.575, 5.455], [9.466, 7.148, 4.312], [3.025, 5.226, 8.911], [6.454, 0.04, 3.727]], "Y": [[7.509, 4.667, 9.941], [0.797, 0.029, 7.01], [6.181, 1.134, 0.317], [1.519, 2.975, 4.961]]}}, "structure_relaxed_by_dft": {"cubic_cell_side_angstrom": 9.989, "positions_angstrom": {"N": [[0.968, 0.433, 4.475], [4.245, 3.76, 5.047], [7.117, 8.99, 9.134], [5.081, 0.599, 8.346], [3.753, 5.013, 0.482], [8.088, 6.842, 5.208], [0.664, 7.468, 5.473], [8.076, 0.484, 4.319], [9.095, 3.936, 8.343], [5.906, 8.408, 4.152], [6.214, 8.184, 6.938], [5.834, 1.413, 4.648], [9.822, 6.201, 2.895], [2.813, 9.361, 9.459], [4.812, 3.088, 2.507], [6.196, 6.49, 0.291], [3.093, 8.443, 4.141], [4.882, 6.166, 2.855]], "O": [[9.608, 0.13, 9.453], [1.471, 7.886, 1.397], [1.772, 4.23, 8.819], [2.672, 8.468, 6.873], [7.765, 4.484, 2.459], [9.459, 8.502, 3.185], [2.604, 0.132, 2.124], [9.762, 4.65, 0.779], [6.095, 0.118, 2.191], [0.077, 2.05, 6.469], [0.703, 2.325, 0.134], [5.649, 5.915, 5.526], [3.679, 2.035, 0.118], [5.805, 3.351, 0.048], [4.64, 7.51, 8.671], [7.395, 0.728, 6.931], [3.219, 1.45, 4.203], [8.1, 2.083, 0.488], [4.059, 8.01, 1.581], [9.013, 7.737, 0.593], [0.267, 3.485, 3.216], [2.409, 1.277, 7.684], [3.038, 6.129, 5.582], [4.035, 4.917, 7.623], [9.72, 0.685, 2.034], [9.588, 8.172, 7.962], [7.538, 6.281, 8.182], [2.316, 6.692, 8.755], [7.79, 3.065, 5.879], [0.034, 4.562, 5.953]], "Sc": [[6.001, 4.68, 3.604], [9.222, 6.359, 6.98]], "Si": [[0.368, 3.773, 9.459], [8.784, 8.7, 9.269], [2.696, 8.895, 1.088], [4.396, 3.383, 0.875], [9.555, 0.185, 3.566], [4.251, 5.115, 6.003], [4.552, 2.418, 4.07], [9.972, 7.524, 1.853], [6.329, 9.692, 7.679], [9.499, 1.341, 0.581], [4.798, 6.296, 1.144], [6.508, 7.409, 5.497], [9.194, 3.399, 6.753], [3.511, 0.947, 8.805], [2.462, 0.051, 3.755], [7.312, 1.54, 5.516], [3.17, 8.041, 8.398], [6.339, 7.344, 8.735], [4.526, 7.767, 3.315], [9.402, 4.595, 2.44], [2.328, 7.572, 5.467], [9.476, 7.131, 4.331], [3.04, 5.219, 8.906], [6.453, 0.027, 3.727]], "Y": [[7.491, 4.662, 9.926], [0.771, 0.035, 7.059], [6.18, 1.126, 0.351], [1.429, 2.935, 4.892]]}}, "run_times": ["a learned potential's quench at 7 K/ps in LAMMPS, 4 melts to a run, 4 runs (399 to 401 atoms): 3,605 to 3,892 s each on 4 vCPUs (AMD EPYC).", "a learned potential's quench of 6 small cells in LAMMPS (81 atoms): 374 s on 4 vCPUs (AMD EPYC).", "r²SCAN relaxation, 6 runs (78 to 83 atoms): 35 to 63 s each on 16 vCPUs (Intel Xeon).", "r²SCAN single point, 6 runs (78 to 83 atoms): 6 to 14 s each on 16 vCPUs (Intel Xeon).", "HSE06 single point, 6 runs (78 to 83 atoms): 16 to 26 s each on 16 vCPUs (Intel Xeon)."]}